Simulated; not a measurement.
{"formula": "Ca2PdIn", "space_group": "R3m", "property": "plasma frequency and Fermi velocity", "method": {"name": "r²SCAN+rVV10", "program": "The DFT code and BoltzTraP2 26.3.1", "known_error": "In our tests on 28 metals, its plasma frequencies missed the measured ones by 13% in the median and were mostly too high, most of all in the magnets Fe and FeSn, at 1.7 and 2.6 times the measured."}, "notes": ["BoltzTraP2 interpolated the bands from 550 irreducible k-points. The sums over the Fermi surface are at 300 K, without spin–orbit coupling. The plasma frequency is Drude's, unscreened. All electrons are taken to have one mean free path λ, which isn't calculated. Correlations that make electrons heavier are left out."], "caution": "The crystal's structure or ground state is in some doubt; see the notes after the results.", "values": {"plasma_frequency_eV": 3.54, "rms_fermi_velocity_1e5_m_per_s": 4.14, "resistivity_times_mean_free_path_1e-16_ohm_m2": 18.5, "lowest_plasma_frequency_eV": 1.95, "highest_plasma_frequency_eV": 4.1, "resistivity_times_mean_free_path_along_best_axis_1e-16_ohm_m2": 14.7, "resistivity_times_mean_free_path_along_worst_axis_1e-16_ohm_m2": 38.1}, "structure": {"cell": {"a": 4.814, "c": 15.476}, "sites": [["Ca", "3a", 0, 0, 0], ["Ca", "3a", 0, 0, 0.2086], ["Pd", "3a", 0, 0, 0.4257], ["In", "3a", 0, 0, 0.7665]], "relaxed_in": "r²SCAN+rVV10", "starting_structure": "a guess, made by putting other elements into a known structure and scaling its cell"}, "ground_state": {"method": "r²SCAN+rVV10", "program": "dft", "energy_above_hull_meV_per_atom": 166, "magnetic_order": "none"}, "notes_on_the_results": {"notes": ["The plasma frequency is 4.10 eV in the ab plane and 1.95 along c, with a root mean square of 3.54. On their own k-mesh, these sums have 0.72 states per eV and atom at the Fermi level.", "The resistivity times λ is 14.7 × 10⁻¹⁶ Ω m² in the ab plane and 38.1 along c, with a harmonic mean of 18.5.", "The remaining notes are on the crystal's structure and ground state.", "The crystal's relaxation moved far from the starting structure.", "The crystal's strongest bonds, judged by their lengths, formed layers before its relaxation, and now form a three-dimensional network."]}, "run_times": {"this_property": ["r²SCAN+rVV10 single point with band energies, 4 runs (4 atoms, 448 k-points): from 17 s (bands at 80 k-points) to 30 s (bands at 320 k-points) on 4 vCPUs (AMD EPYC), summing to 98 s.", "r²SCAN+rVV10 single point with band energies (4 atoms, 448 k-points, bands at 550 k-points): 13 s on 16 vCPUs (AMD EPYC).", "BoltzTraP2, band interpolation and Boltzmann transport, 3 runs (4 atoms, 3 bands): from 4 s (80 irreducible k-points) to 4 s (550 irreducible k-points) on 4 vCPUs (AMD EPYC), summing to 12 s.", "Together these used 11 vCPU-minutes."]}}